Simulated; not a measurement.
{"series": "Thermal ALD from NiCl2 and Si2Cl6 and then H2", "what_changes": "the film or its face", "about": "These values are gathered from the members' own records, and the series may have further members that aren't given here. A pair of members is compared in the methods that have both. The methods disagree on it if two put it in opposite orders, each by more than any stated margin, and it's otherwise too close to tell if one is within that margin. Signs are counted likewise. A percentage is null where the mean size is within the margin. Agreement between methods doesn't show that they're right.", "quantities": [{"quantity": "the lowest temperature at which the precursor by itself goes on depositing its metal, or a carbide, nitride, oxide or phosphide of it, in K", "methods_and_checks": ["Our own mean-field simulations of thermal ALD on one face of the film, every 25 °C from 50 to 650 °C, with rate constants from plane-wave DFT: rev-vdW-DF2's structures and vibrations, and each functional's single points. Doses are 10 Pa of the precursor for 2 s and 100 Pa of each co-reactant for 10 s. optB88-vdW is close kin to rev-vdW-DF2, and RPBE has no dispersion, which can give a molecule a false barrier to landing. The model has only the film's own surface and buries free carbon only where a quantity says so, so it can miss the decomposition that ends a real window. It assumes that by-products never return, so that an uphill cycle can run, that a dose of Si or B limits itself, and that just one layer of a compound film can react in a cycle, and mixes freely. It also assumes that H and a co-reactant's own species don't crowd the precursor's, though in DFT's layers they do. Many windows rest on that, so a note gives rev-vdW-DF2's value with shared crowding where it differs. Each cycle has its own list of steps, whose choice can change a carbon-bearing precursor's growth hundreds of times, and decide whether there is any. A full layer can jam, since a step's products need their whole size in it, which can give a false lack of growth. Growth counts as the film's where it's near its composition, the precursor doesn't go on depositing with its residues, and no one foreign solid stays favoured, with over one atom a nm² of its foreign elements on the face, through all the doses (in unlimited growth, the precursor's) of the last cycle, or of most of the last ones where they swing. One usually is after some dose, so a real film may be impure. Growth doesn't count as self-limited where a longer dose of the precursor, or of a co-reactant with Al or Zn, was found to raise the deposit steeply, to several layers. All four functionals put every checked deposition from a halide, a carbonyl or RuO4 too far uphill, by about half of its enthalpy's mean size, so a lack of growth, or etching, may be false even where they agree. This model missed our pass mark against published processes (70% of each outcome right, and temperatures within 50 K, better than guessing their median and 75% in order). So did an earlier version, whose cases guided its changes. It ran at its own doses, on flat faces, and is fitted to no case, but wasn't built blind to any. Growth counted, self-limited or not, at any temperature that the paper tried, unless one foreign solid stayed favoured. The figures are rev-vdW-DF2's. Its new cases are too few for a pass. Of 6 processes that grew the metal, it grew it in 3, but all of those are just old cases with one more dose. In 6 that grew an oxide or a nitride, it grew no metal, but nothing else either. For 7 precursors, its temperatures of decomposition were a mean 219 K from the published ones (42% of the absolute temperature; +162 K with its sign), or 120 K (23%; +40 K) if their carbon can become graphite, against 85 K for guessing their median. Many of the published ones are only upper bounds, and one is disputed. On the old cases, which are no test of the changes, it grew the metal in 19 of the 24 that did (RPBE in 4, and rev-vdW-DF2 in 2 if every adsorbate crowds every other), and wrongly in 3 of the 11 that didn't. It was off by 78 K (16%; +58 K) in 18 lowest reported temperatures of growth, against 47 K for guessing, and by 267 K (50%; +255 K) in 8 of decomposition, or 126 K (24%; +37 K) with graphite, against 86 K. Temperatures outside 50 to 650 °C count as those ends, and without graphite 9 of the 15 precursors didn't decompose below 650 °C. Most of the processes that grew the metal burn the ligands of Ru, Rh or Ir, and none confirms the model's growth from a chloride, or of a silicide or an aluminide. The model also missed our pass mark on published processes for Co, Cu, Ni, Pt, W and four nitrides, with no silicide or aluminide among them. They were listed beforehand, but the model was then changed after runs on closely related cycles, and a few weren't calculated. In rev-vdW-DF2 it grew the metal in 13 of 15 that did (7 if every adsorbate crowds every other, and 4 in RPBE), though two of those were only a Cu precursor's own decomposition. The count stayed at 13 until more of nitrogen's steps were added, which made it 14, but that came after these results had been seen, so the gain is no test. It grew the metal in just 2 of 12 more that had been set aside as poorer tests. It grew a conducting nitride in 2 of 10 that did, and only from 450 °C. Of 28 that gave an oxide, another nitride or nothing, it wrongly grew the conductor in 11 (4 with that crowding), and nothing in 14. With O₂ or O₃ as the only co-reactant, all 12 processes of Co, Cu, Ni and W really gave oxides, but it gave the metal in 7. It was off by a mean 122 K (23% of the absolute temperature; +89 K with its sign) in 11 lowest reported temperatures of growth, most of all on the nitrides, against 79 K for guessing their median. In 11 temperatures of decomposition, many only bounds and none on Cu or Ni, it was off by 264 K (51%; +264 K), or 135 K (26%; +84 K) with graphite, against 66 K. Those figures count as 650 °C the 2 that didn't grow below that, and the 7 that didn't decompose (1 with graphite)."], "members": [{"member": "NiSi(010)", "note": "For this halide the functionals may err downhill. rev-vdW-DF2's enthalpy of NiCl2(g) → Ni(s) + Cl2(g) at 25 °C is 0.29 eV, 63% under CCSD(T)'s 0.78 (which uses the metal's measured sublimation), and optB88-vdW's is near it. So their growth, above all by the precursor alone, may be false or begin too cold. Any metal from the precursor by itself grows at this compound face's rates, though it would soon cover the face, so such growth may be false. In rev-vdW-DF2 NiCl2's dose is over 10,000 times its vapour pressure at 50 to 275 °C, so it would probably just condense there. The model doesn't let it, so any growth there may be false. Near or below the simulated amounts of Ni*, DFT's layers rebuild the face or react, so their saturation is unsure, and a real face may go on reacting.", "rev-vdW-DF2": 448.0, "r²SCAN+rVV10": 923.0, "optB88-vdW": 498.0, "RPBE": 898.0}, {"member": "NiSi(111)", "note": "For this halide the functionals may err downhill. rev-vdW-DF2's enthalpy of NiCl2(g) → Ni(s) + Cl2(g) at 25 °C is 0.29 eV, 63% under CCSD(T)'s 0.78 (which uses the metal's measured sublimation), and optB88-vdW's is near it. So their growth, above all by the precursor alone, may be false or begin too cold. Any metal from the precursor by itself grows at this compound face's rates, though it would soon cover the face, so such growth may be false. In rev-vdW-DF2 NiCl2's dose is over 10,000 times its vapour pressure at 50 to 275 °C, so it would probably just condense there. The model doesn't let it, so any growth there may be false.", "rev-vdW-DF2": 473.0, "r²SCAN+rVV10": 923.0, "optB88-vdW": 498.0, "RPBE": 923.0}, {"member": "NiSi₂(111)", "note": "For this halide the functionals may err downhill. rev-vdW-DF2's enthalpy of NiCl2(g) → Ni(s) + Cl2(g) at 25 °C is 0.29 eV, 63% under CCSD(T)'s 0.78 (which uses the metal's measured sublimation), and optB88-vdW's is near it. So their growth, above all by the precursor alone, may be false or begin too cold. Any metal from the precursor by itself grows at this compound face's rates, though it would soon cover the face, so such growth may be false. In rev-vdW-DF2 NiCl2's dose is over 10,000 times its vapour pressure at 50 to 275 °C, so it would probably just condense there. The model doesn't let it, so any growth there may be false. Near or below the simulated amounts of Ni* and Cl*, DFT's layers rebuild the face or react, so their saturation is unsure, and a real face may go on reacting.", "r²SCAN+rVV10": 923.0, "RPBE": 898.0}, {"member": "δ-Ni₂Si(100)", "note": "For this halide the functionals may err downhill. rev-vdW-DF2's enthalpy of NiCl2(g) → Ni(s) + Cl2(g) at 25 °C is 0.29 eV, 63% under CCSD(T)'s 0.78 (which uses the metal's measured sublimation), and optB88-vdW's is near it. So their growth, above all by the precursor alone, may be false or begin too cold. Any metal from the precursor by itself grows at this compound face's rates, though it would soon cover the face, so such growth may be false. In rev-vdW-DF2 NiCl2's dose is over 10,000 times its vapour pressure at 50 to 275 °C, so it would probably just condense there. The model doesn't let it, so any growth there may be false.", "rev-vdW-DF2": 448.0, "r²SCAN+rVV10": 923.0, "optB88-vdW": 498.0, "RPBE": 898.0}]}, {"quantity": "the width of the film's window of self-limited growth up to 400 °C, in K (25 for each temperature in it)", "methods_and_checks": ["Our own mean-field simulations of thermal ALD on one face of the film, every 25 °C from 50 to 650 °C, with rate constants from plane-wave DFT: rev-vdW-DF2's structures and vibrations, and each functional's single points. Doses are 10 Pa of the precursor for 2 s and 100 Pa of each co-reactant for 10 s. optB88-vdW is close kin to rev-vdW-DF2, and RPBE has no dispersion, which can give a molecule a false barrier to landing. The model has only the film's own surface and buries free carbon only where a quantity says so, so it can miss the decomposition that ends a real window. It assumes that by-products never return, so that an uphill cycle can run, that a dose of Si or B limits itself, and that just one layer of a compound film can react in a cycle, and mixes freely. It also assumes that H and a co-reactant's own species don't crowd the precursor's, though in DFT's layers they do. Many windows rest on that, so a note gives rev-vdW-DF2's value with shared crowding where it differs. Each cycle has its own list of steps, whose choice can change a carbon-bearing precursor's growth hundreds of times, and decide whether there is any. A full layer can jam, since a step's products need their whole size in it, which can give a false lack of growth. Growth counts as the film's where it's near its composition, the precursor doesn't go on depositing with its residues, and no one foreign solid stays favoured, with over one atom a nm² of its foreign elements on the face, through all the doses (in unlimited growth, the precursor's) of the last cycle, or of most of the last ones where they swing. One usually is after some dose, so a real film may be impure. Growth doesn't count as self-limited where a longer dose of the precursor, or of a co-reactant with Al or Zn, was found to raise the deposit steeply, to several layers. All four functionals put every checked deposition from a halide, a carbonyl or RuO4 too far uphill, by about half of its enthalpy's mean size, so a lack of growth, or etching, may be false even where they agree. This model missed our pass mark against published processes (70% of each outcome right, and temperatures within 50 K, better than guessing their median and 75% in order). So did an earlier version, whose cases guided its changes. It ran at its own doses, on flat faces, and is fitted to no case, but wasn't built blind to any. Growth counted, self-limited or not, at any temperature that the paper tried, unless one foreign solid stayed favoured. The figures are rev-vdW-DF2's. Its new cases are too few for a pass. Of 6 processes that grew the metal, it grew it in 3, but all of those are just old cases with one more dose. In 6 that grew an oxide or a nitride, it grew no metal, but nothing else either. For 7 precursors, its temperatures of decomposition were a mean 219 K from the published ones (42% of the absolute temperature; +162 K with its sign), or 120 K (23%; +40 K) if their carbon can become graphite, against 85 K for guessing their median. Many of the published ones are only upper bounds, and one is disputed. On the old cases, which are no test of the changes, it grew the metal in 19 of the 24 that did (RPBE in 4, and rev-vdW-DF2 in 2 if every adsorbate crowds every other), and wrongly in 3 of the 11 that didn't. It was off by 78 K (16%; +58 K) in 18 lowest reported temperatures of growth, against 47 K for guessing, and by 267 K (50%; +255 K) in 8 of decomposition, or 126 K (24%; +37 K) with graphite, against 86 K. Temperatures outside 50 to 650 °C count as those ends, and without graphite 9 of the 15 precursors didn't decompose below 650 °C. Most of the processes that grew the metal burn the ligands of Ru, Rh or Ir, and none confirms the model's growth from a chloride, or of a silicide or an aluminide. The model also missed our pass mark on published processes for Co, Cu, Ni, Pt, W and four nitrides, with no silicide or aluminide among them. They were listed beforehand, but the model was then changed after runs on closely related cycles, and a few weren't calculated. In rev-vdW-DF2 it grew the metal in 13 of 15 that did (7 if every adsorbate crowds every other, and 4 in RPBE), though two of those were only a Cu precursor's own decomposition. The count stayed at 13 until more of nitrogen's steps were added, which made it 14, but that came after these results had been seen, so the gain is no test. It grew the metal in just 2 of 12 more that had been set aside as poorer tests. It grew a conducting nitride in 2 of 10 that did, and only from 450 °C. Of 28 that gave an oxide, another nitride or nothing, it wrongly grew the conductor in 11 (4 with that crowding), and nothing in 14. With O₂ or O₃ as the only co-reactant, all 12 processes of Co, Cu, Ni and W really gave oxides, but it gave the metal in 7. It was off by a mean 122 K (23% of the absolute temperature; +89 K with its sign) in 11 lowest reported temperatures of growth, most of all on the nitrides, against 79 K for guessing their median. In 11 temperatures of decomposition, many only bounds and none on Cu or Ni, it was off by 264 K (51%; +264 K), or 135 K (26%; +84 K) with graphite, against 66 K. Those figures count as 650 °C the 2 that didn't grow below that, and the 7 that didn't decompose (1 with graphite)."], "members": [{"member": "NiSi(010)", "note": "For this halide the functionals may err downhill. rev-vdW-DF2's enthalpy of NiCl2(g) → Ni(s) + Cl2(g) at 25 °C is 0.29 eV, 63% under CCSD(T)'s 0.78 (which uses the metal's measured sublimation), and optB88-vdW's is near it. So their growth, above all by the precursor alone, may be false or begin too cold. Any metal from the precursor by itself grows at this compound face's rates, though it would soon cover the face, so such growth may be false. In rev-vdW-DF2 NiCl2's dose is over 10,000 times its vapour pressure at 50 to 275 °C, so it would probably just condense there. The model doesn't let it, so any growth there may be false. In rev-vdW-DF2 at 75 to 400 °C a dose converts or removes nearly all of the main solid in the one layer within reach, so with a deeper reach it might go on. Near or below the simulated amounts of Ni*, DFT's layers rebuild the face or react, so their saturation is unsure, and a real face may go on reacting.", "rev-vdW-DF2": 0.0, "r²SCAN+rVV10": 0.0, "optB88-vdW": 0.0, "RPBE": 0.0}, {"member": "NiSi(111)", "note": "For this halide the functionals may err downhill. rev-vdW-DF2's enthalpy of NiCl2(g) → Ni(s) + Cl2(g) at 25 °C is 0.29 eV, 63% under CCSD(T)'s 0.78 (which uses the metal's measured sublimation), and optB88-vdW's is near it. So their growth, above all by the precursor alone, may be false or begin too cold. Any metal from the precursor by itself grows at this compound face's rates, though it would soon cover the face, so such growth may be false. In rev-vdW-DF2 NiCl2's dose is over 10,000 times its vapour pressure at 50 to 275 °C, so it would probably just condense there. The model doesn't let it, so any growth there may be false. ", "rev-vdW-DF2": 0.0, "r²SCAN+rVV10": 0.0, "optB88-vdW": 0.0, "RPBE": 0.0}, {"member": "NiSi₂(111)", "note": "For this halide the functionals may err downhill. rev-vdW-DF2's enthalpy of NiCl2(g) → Ni(s) + Cl2(g) at 25 °C is 0.29 eV, 63% under CCSD(T)'s 0.78 (which uses the metal's measured sublimation), and optB88-vdW's is near it. So their growth, above all by the precursor alone, may be false or begin too cold. Any metal from the precursor by itself grows at this compound face's rates, though it would soon cover the face, so such growth may be false. In rev-vdW-DF2 NiCl2's dose is over 10,000 times its vapour pressure at 50 to 275 °C, so it would probably just condense there. The model doesn't let it, so any growth there may be false. Near or below the simulated amounts of Ni* and Cl*, DFT's layers rebuild the face or react, so their saturation is unsure, and a real face may go on reacting.", "rev-vdW-DF2": 0.0, "r²SCAN+rVV10": 0.0, "optB88-vdW": 0.0, "RPBE": 0.0}, {"member": "δ-Ni₂Si(100)", "note": "With shared crowding, 0 K. The model keeps such atoms on top, for another dose to remove, so a real film may be less pure, or that solid. For this halide the functionals may err downhill. rev-vdW-DF2's enthalpy of NiCl2(g) → Ni(s) + Cl2(g) at 25 °C is 0.29 eV, 63% under CCSD(T)'s 0.78 (which uses the metal's measured sublimation), and optB88-vdW's is near it. So their growth, above all by the precursor alone, may be false or begin too cold. Any metal from the precursor by itself grows at this compound face's rates, though it would soon cover the face, so such growth may be false. In rev-vdW-DF2 NiCl2's dose is over 10,000 times its vapour pressure at 50 to 275 °C, so it would probably just condense there. The model doesn't let it, so any growth there may be false. In rev-vdW-DF2 at 125 to 400 °C a dose converts or removes nearly all of the main solid in the one layer within reach, so with a deeper reach it might go on.", "RPBE": 0.0}]}]}